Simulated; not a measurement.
{"formula": "CaCu8Sb4", "space_group": "I4/m", "property": "orbital make-up of the electronic states", "method": {"name": "r²SCAN, with Löwdin's projections of the states", "program": "our DFT code", "known_error": "In our tests on 61 crystals, our DFT code and VASP agreed within 0.05 eV on a centre and 1 point on a share nine times in ten, but another choice of orbitals often changes a share by 10 to 60% of itself, and typically moves a centre by 0.1 eV, or by 0.3 for an early metal's d and 0.7 for a metal's p."}, "notes": ["Our DFT code projects the states on free atoms' orbitals, made orthogonal by Löwdin's method, and our own script averages over energy, so counts and shares are approximate.", "A shell's centre is the mean energy of the middle 80% of its filled states, over all its element's atoms, and its marks are the means around their 10% and 90% points. Its count includes its share of the bonds, so a formally empty shell has one too.", "Energies are from the Fermi level, and states are counted down to −12 eV, or −17 for Sb 5s and Sb 5p. A shell may have gaps between its marks, so its centre is a mean and needn't be a level. Weight in a distant band can pull a mark far out, and the centre too.", "Densities of states are of both spins, and are converged to about 5%, except beside narrow peaks and in dips. Those at the Fermi level are averaged over about 0.1 eV, so beside a steep edge they take in its tail.", "The rest of the states lies in shells that aren't named, such as most elements' outer s, or in no orbital, as between the atoms. Most metals' empty p shells aren't projected on, so their neighbours' counts and shares take in part of that weight.", "The empty d shell of Ca is projected on for the shares, and not for the counts.", "The d shell of Ca is wide enough to take in part of the neighbours' states, so its weight at the Fermi level can be too high.", "These states are calculated without spin–orbit coupling, which would split Sb 5p."], "structure": {"cell": {"a": 10.884, "c": 3.947}, "sites": [["Ca", "2a", 0, 0, 0], ["Cu", "8h", 0.021, 0.3849, 0], ["Cu", "8h", 0.2025, 0.6811, 0], ["Sb", "8h", 0.2599, 0.4383, 0]], "relaxed_in": "r²SCAN", "starting_structure": "a guess, made by putting other elements into a known structure and scaling its cell"}, "values": {"filled_shells": {"Cu 3d": {"electrons_per_atom": 9.8, "centre_eV": -3.14, "lower_mark_eV": -4.4, "upper_mark_eV": -2.1}, "Sb 5s": {"electrons_per_atom": 1.7, "centre_eV": -9.76, "lower_mark_eV": -11.3, "upper_mark_eV": -3.6}, "Sb 5p": {"electrons_per_atom": 4.1, "centre_eV": -3.44, "lower_mark_eV": -6.1, "upper_mark_eV": -0.6}}, "states_at_the_fermi_level_per_eV_per_atom": 0.29, "mean_states_per_eV_per_atom_in_ranges_from_the_fermi_level": {"−1.5 to 0 eV": 0.46, "−0.3 to 0 eV": 0.32, "0 to 0.3 eV": 0.23, "0 to 1.5 eV": 0.22}, "shares_at_the_fermi_level_percent": {"Sb 5p": 54, "Cu 3d": 24, "Ca 3d": 5, "Sb 5s": 3, "the rest": 15}, "states_at_the_fermi_level_per_eV_per_atom_of_its_element": {"Ca 3d": 0.18, "Cu 3d": 0.11, "Sb 5s": 0.024, "Sb 5p": 0.51}}, "ground_state": {"method": "r²SCAN", "program": "our DFT code", "energy_above_hull_meV_per_atom": 76, "magnetic_order": "none"}, "notes_on_the_results": {"notes": ["Within 1.5 eV of the Fermi level the density of states, per eV and atom and averaged over about 0.1 eV, is highest (0.59) at −1.05 eV. Within 1.5 eV of the Fermi level it is lowest (0.15) at +0.55 eV."]}, "run_times": {"this_property": ["Our DFT code, r²SCAN single point with density of states, 2 runs (13 atoms, 10×10×10 k-mesh, 18×18×18 k-mesh for the density of states): 1.7 to 3.9 min each on 16 vCPUs.", "Of these, the runs added for the analysis of the shells (methods run: r²SCAN) used 28 vCPU-minutes.", "Of these, the runs added for the analysis of the Fermi level (methods run: r²SCAN) used 62 vCPU-minutes.", "A calculation may also rest on runs that weren't added for it."]}}